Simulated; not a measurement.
{"formula": "Cs3Sc(AsO4)2", "space_group": "P-3m1", "property": "effective masses", "method": {"name": "r²SCAN without spin–orbit coupling or phonons, as the bare bands' conductivity masses, averaged over each edge's carriers at 300 K", "program": "The DFT code and BoltzTraP2 26.3.1", "known_error": "We have no test on bands as narrow as its holes', whose masses depend strongly on the functional, and whose real carriers often hop as small polarons, while in our tests the electrons' masses of 12 semiconductors were 8% off HSE06's."}, "notes": ["A carrier's mass is the harmonic mean over directions.", "The distance to the next band is the least at one k-point, among the states within 0.1 eV of the edge.", "The remaining notes are on the crystal's structure and ground state.", "The gap in r²SCAN is typically 20 to 30% too narrow, by our tests."], "values": {"electron_mass_mₑ": 0.7, "electron_masses_by_direction_mₑ": {"in the ab plane": 0.56, "along c": 1.4}, "electron_density_of_states_mass_mₑ": 0.71, "effective_density_of_conduction_states_at_300_K_per_cm3": 1.5e+19, "conduction_bottom_at": "Γ", "distance_to_the_next_conduction_band_eV": 0.65, "hole_mass_mₑ": 4.7, "hole_masses_by_direction_mₑ": {"in the ab plane": 6.1, "along c": 3.2}, "hole_density_of_states_mass_mₑ": 9.9, "effective_density_of_valence_states_at_300_K_per_cm3": 7.8e+20, "valence_top_at": "A", "distance_to_the_next_valence_band_eV": 0.0}, "structure": {"cell": {"a": 5.802, "c": 8.602}, "sites": [["Cs", "1a", 0, 0, 0], ["Cs", "2d", "1/3", "2/3", 0.2344], ["Sc", "1b", 0, 0, 0.5], ["As", "2d", "1/3", "2/3", 0.7013], ["O", "2d", "1/3", "2/3", 0.8956], ["O", "6i", 0.1729, 0.8271, 0.6394]], "relaxed_in": "r²SCAN", "starting_structure": "a guess, made by putting other elements into another crystal's structure, and relaxing or resizing it with learned potentials"}, "ground_state": {"method": "r²SCAN", "program": "dft", "energy_above_hull_meV_per_atom": 0, "magnetic_order": "none"}, "notes_on_the_results": {"notes": ["Two bands meet at the valence top, to within 5 meV."]}, "run_times": {"this_property": ["r²SCAN single point with band energies (14 atoms, 48 k-points, bands at 31 k-points): 13 s on 4 vCPUs (Intel Xeon).", "r²SCAN single point with band energies, 4 runs (14 atoms, 48 k-points): from 8 s (bands at 93 k-points) to 35 s (bands at 320 k-points) on 16 vCPUs (Intel Xeon), summing to 81 s.", "BoltzTraP2, band interpolation and Boltzmann transport (14 atoms, 6 bands, 282 irreducible k-points): 5 s on 4 vCPUs (Intel Xeon).", "Together these used 23 vCPU-minutes."]}}